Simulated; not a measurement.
{"reaction": "Co(tmeda)Cl2 + SiH2Cl2 → Co(SiHCl2)(tmeda)Cl + HCl", "what": "Silylation in the gas: the SiHCl2 of SiH2Cl2 takes the place of Cl on Co, and that leaves with its H.", "abbreviations": {"tmeda": "tetramethylethylenediamine, C6H16N2"}, "about": "One reaction of two uncharged molecules in the gas. The first is a precursor for atomic layer or chemical vapour deposition, a fragment of one or the product of its earlier exchanges, and the other a co-reactant, etchant, by-product or radical that it may meet. Such reactions run where doses overlap, and are only analogues of those on a surface. The reaction was listed by rule, so the same pair may react faster in another way, and its molecules may never have been made. Each is taken as a monomer, though some, such as BH3 and many of Al's, dimerise. Formulas show which atoms are joined, and no multiple bonds.", "method": {"program": "PySCF 2.15.1, in Gaussian basis sets with density fitting. Elements beyond Kr have scalar-relativistic core potentials, and lighter ones no relativity.", "search": "The learned potential OrbMol-v2 searched each molecule's shapes, conformers and spins. It sought the path from random guesses with the bonds half made, and by drawing the free molecules together, and followed each saddle down on both sides. Isomers of one complex are taken to interconvert freely.", "structures": "The lowest few forms of each molecule and the lowest path's saddles were relaxed in ωB97X-D3(BJ), in def2-TZVP with def2-SVP on C and H. So were that path's intermediates, and the reactants' complex and the deepest one where the potential binds them by over 34 kJ/mol, in one whole spin. That functional also gave the harmonic vibrations (by finite differences), the dipoles, the Mayer bond orders and the Hirshfeld charges, whose free atoms are spherical, spin-restricted Hartree–Fock ones.", "energies": "Single points on those structures in def2-TZVPD, with no counterpoise correction. ωB97M-V is the main method, and each molecule has the spin that is lowest in it. Open shells are unrestricted, and so is a singlet saddle, pair's complex or molecule with a partly filled d shell, where ωB97X-D3(BJ) finds that lower. Those states were tested for stability only in that functional, from which the others start. The d⁰ molecules of Cr, Ru and Os were tested too, unless a doubt says otherwise, but are taken as open shells only where all four functionals prefer that by 8 kJ/mol or more, since exact exchange favours it. Other singlet molecules are restricted and untested. r²SCAN has no exact exchange, and usually puts barriers too low. Spin–orbit coupling is left out, but for the levels of free O, OH and halogen atoms, which are from separate first-order PBE0 runs in our DFT code.", "thermal_terms": "Ideal gases at 1 bar, of rigid rotors with unscaled harmonic vibrations, each in one conformer. The entropy of modes under about 100 cm⁻¹ is damped by Grimme's formula. All the methods share these terms.", "rates": "Transition-state theory from the free reactants over each saddle, with Eckart's tunnelling. That is in series with their meeting, as hard spheres 5 Å across, and with the products' parting, by detailed balance with such a meeting (or for a single product, with its falling apart at kT/h). They're forward rates, in the limit of high pressure, with any complex in a steady state. An error of 10 kJ/mol changes one eightfold at 300 °C. The shared entropies' error can be tenfold too, and isn't in the spread."}, "known_errors": ["Against measurements on small molecules, ωB97M-V missed three of our five marks. Its reaction enthalpies are off by 7 kJ/mol on average (8%) in 27 cases with no transition metal, which passed, and by 20 (24%) in 14 with one, which missed. Its 16 rates of abstraction are off threefold on average, which passed. Its 12 other rates are off twentyfold, and their changes between like cases by 106%, which missed. The worst are its only two of transition metals: Ti(NMe2)4 with NH3 is ten million times too slow, for no known reason, and Fe(CO)4 with H2, which changes spin, 20,000 times too fast. Its 20 activation energies are off by 7 kJ/mol (42%), which missed. In that order CCSD(T), which lacks that Ti case, is off by 6%, 16%, elevenfold, eightfold and 21%. Four more cases have no calculated rate. Nearly all the rates are of silanes and germanes, and none is of Mo, W, Ru, Rh or Ir, nor of an exchange between centres, a silylation, an addition to an oxo or a transfer of O.", "In 47 random cases with a rate, most of them small, a separate search from other random starts gave one over ten times higher in 1 (2%), by 300,000 times, and over ten times lower in 2.", "DFT refines only the potential's lowest saddle for a stage, unless that fails. "], "molecules": {"Co(tmeda)Cl2": {"spin": "quartet", "reacting_bonds": ["Co–Cl 2.21 Å, order 0.85"], "charges_e": ["Co +0.26"], "dipole_D": 8.75, "symmetry_number": 2}, "SiH2Cl2": {"spin": "singlet", "reacting_bonds": ["H–Si 1.47 Å, order 0.94"], "dipole_D": 1.23, "symmetry_number": 2}, "Co(SiHCl2)(tmeda)Cl": {"spin": "quartet", "other_spins_over_it_kJ_mol": {"doublet": {"ωB97M-V": 37.8, "PW6B95-D3(BJ)": 33.4, "PBE0-D3(BJ)": 45.2, "r²SCAN-D4": 17.7}}, "reacting_bonds": ["Co–Si 2.39 Å, order 0.88"], "charges_e": ["Co +0.18"], "dipole_D": 8.92, "symmetry_number": 1}, "HCl": {"spin": "singlet", "reacting_bonds": ["H–Cl 1.28 Å, order 0.99"], "dipole_D": 1.26, "symmetry_number": 1}}, "reaction_enthalpy_at_298_K_kJ_mol": {"ωB97M-V": 113.0, "PW6B95-D3(BJ)": 111.4, "PBE0-D3(BJ)": 103.8, "r²SCAN-D4": 104.5, "range": "9.2 kJ/mol, 9% of their mean size", "signs": "agree"}, "of_which_zero_point_kJ_mol": -5.8, "reaction_entropy_at_298_K_J_mol_K": -23.3, "ωB97M-V_reaction_free_energy_at_1_bar_kJ_mol": {"100 °C": 122.3, "200 °C": 125.5, "300 °C": 128.6, "400 °C": 131.8}, "paths": [{"whole_spin": "quartet", "tries": 160, "path": "The lowest found. A lower one may exist.", "stages": [{"saddle_between": "the reactants' complex and the products' complex, by descents on the potential, whose saddle is like this one", "imaginary_mode_cm-1": "709i", "enthalpy_over_the_free_reactants_at_298_K_kJ_mol": {"ωB97M-V": 145.1, "PW6B95-D3(BJ)": 131.3, "PBE0-D3(BJ)": 120.2, "r²SCAN-D4": 111.0, "range": "34.1 kJ/mol, 27% of their mean size", "signs": "agree"}, "of_which_zero_point_kJ_mol": -5.2, "entropy_at_298_K_J_mol_K": -181.4, "parting": ["Co–Cl 2.75 Å, order 0.34", "H–Si 1.73 Å, order 0.37"], "forming": ["Co–Si 2.59 Å, order 0.51", "H–Cl 1.63 Å, order 0.34"], "other_bonds_between_the_two": ["Co–H 1.79 Å, order 0.20", "Cl–Si 3.30 Å, order 0.12"], "charge_on_the_first_reactants_atoms_e": 0.04, "spin_on_them": 2.93, "structure_Å": "Co 0.00 0.00 0.00; C -1.79 2.00 1.55; H -2.11 2.29 0.55; H -2.63 2.15 2.26; H -0.96 2.65 1.84; N -1.34 0.60 1.58; C -0.80 0.30 2.93; H 0.06 0.95 3.12; H -0.46 -0.74 2.96; H -1.58 0.47 3.69; C -2.45 -0.33 1.28; H -3.31 -0.14 1.96; H -2.09 -1.35 1.48; C -2.89 -0.20 -0.17; H -3.73 -0.89 -0.37; H -3.26 0.82 -0.36; N -1.77 -0.47 -1.09; C -1.69 -1.91 -1.39; H -0.79 -2.10 -2.00; H -1.58 -2.48 -0.46; H -2.59 -2.24 -1.93; C -1.94 0.29 -2.35; H -1.93 1.37 -2.13; H -1.11 0.06 -3.02; H -2.90 0.03 -2.83; Cl 1.35 -0.53 -2.34; Cl 0.93 -1.75 0.97; Cl 1.80 2.55 1.58; Si 1.39 2.15 -0.41; H 1.18 0.62 -1.20; H 2.63 2.49 -1.13; Cl -0.03 3.52 -1.05"}], "lowest_complexes_found": [{"what": "the products' complex", "enthalpy_over_the_free_reactants_at_298_K_kJ_mol": {"ωB97M-V": 81.1, "PW6B95-D3(BJ)": 79.2, "PBE0-D3(BJ)": 68.0, "r²SCAN-D4": 70.3, "range": "13.1 kJ/mol, 18% of their mean size", "signs": "agree"}, "entropy_at_298_K_J_mol_K": -158.9, "parting": ["Co–Cl 3.54 Å, order 0.08", "H–Si 3.82 Å, order 0.00"], "forming": ["Co–Si 2.38 Å, order 0.89", "H–Cl 1.31 Å, order 0.88"], "charge_on_the_first_reactants_atoms_e": 0.2, "spin_on_them": 2.88}]}], "rates": {"°C": [100, 200, 300, 400], "log10_rate_constant_cm3_per_molecule_and_s": {"ωB97M-V": [-36.2, -31.8, -29.0, -26.9], "PW6B95-D3(BJ)": [-34.2, -30.3, -27.7, -25.9], "PBE0-D3(BJ)": [-32.7, -29.1, -26.7, -25.0], "r²SCAN-D4": [-31.4, -28.1, -25.9, -24.3], "range": [4.8, 3.7, 3.1, 2.6]}, "ωB97M-V_log10_chance_per_collision": [-26.6, -22.3, -19.5, -17.5], "ωB97M-V_limited_at_300_°C_by": "a saddle", "ωB97M-V_tunnelling_factor_at_the_highest_saddle": [1.4, 1.2, 1.1, 1.1]}, "run_times": ["search over shapes, conformers and spins, with the learned potential OrbMol-v2, 2 runs (27 to 30 atoms): 89 to 212 s each on 16 vCPUs (AMD EPYC).", "ωB97X-D3(BJ) relaxations and vibrations, and single points in four functionals, in PySCF, 2 runs (27 to 30 atoms): 9,839 to 26,099 s each on 16 vCPUs (AMD EPYC).", "search over shapes, conformers and spins, with the learned potential OrbMol-v2, 2 runs (2 to 5 atoms): 10 to 13 s each on 4 vCPUs (AMD EPYC, Intel Xeon).", "ωB97X-D3(BJ) relaxations and vibrations, and single points in four functionals, in PySCF, 2 runs (2 to 5 atoms): 8 to 66 s each on 4 vCPUs (AMD EPYC).", "search for a reaction's path, with the learned potential OrbMol-v2, 2 runs (32 atoms): 1,898 to 2,364 s each on 16 vCPUs (AMD EPYC).", "ωB97X-D3(BJ) saddle search and vibrations, and single points in four functionals, in PySCF (32 atoms): 9,925 s on 32 vCPUs (AMD EPYC).", "ωB97X-D3(BJ) relaxation of a complex, its vibrations, and single points in four functionals, in PySCF (32 atoms): 7,741 s on 32 vCPUs (AMD EPYC)."]}